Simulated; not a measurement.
{"formula": "Mg2RhO2(BO3)", "space_group": "Pbam", "property": "orbital make-up of the electronic states", "method": {"name": "r²SCAN, with Löwdin's projections of the states", "program": "our DFT code", "known_error": "In our tests on 61 crystals, our DFT code and VASP agreed within 0.05 eV on a centre and 1 point on a share nine times in ten, but another choice of orbitals often changes a share by 10 to 60% of itself, and typically moves a centre by 0.1 eV, or by 0.3 for an early metal's d and 0.7 for a metal's p."}, "notes": ["Our DFT code projects the states on free atoms' orbitals, made orthogonal by Löwdin's method, and our own script averages over energy, so counts and shares are approximate.", "A shell's centre is the mean energy of the middle 80% of its filled states, over all its element's atoms, and its marks are the means around their 10% and 90% points. Its count includes its share of the bonds, so a formally empty shell has one too.", "What a shell has below the lowest energy that is counted, as in the 2s bands of N, O and F, is left out, so its count can be short.", "Energies are from the valence-band top, and states are counted down to −12 eV. A shell may have gaps between its marks, so its centre is a mean and needn't be a level. Weight in a distant band can pull a mark far out, and the centre too.", "The shares of the highest filled and the lowest empty state are means over any states that are degenerate with them. Those within 0.3 eV can differ, since a flatter band nearby can outweigh that state.", "The rest of the states lies in shells that aren't named, such as most elements' outer s, or in no orbital, as between the atoms. Most metals' empty p shells aren't projected on, so their neighbours' counts and shares take in part of that weight.", "The remaining notes are on the crystal's structure and ground state.", "In our tests on compounds of Rh, Ir, Pd, Pt or Au with oxygen or a halogen, the gap in r²SCAN was typically 30 to 50% narrower than HSE06's, which may itself be too wide."], "values": {"filled_shells": {"Rh 4d": {"electrons_per_atom": 7.3, "centre_eV": -2.2, "lower_mark_eV": -6.1, "upper_mark_eV": -0.3}, "B 2p": {"electrons_per_atom": 1.0, "centre_eV": -6.48, "lower_mark_eV": -7.6, "upper_mark_eV": -4.3}, "O 2p": {"electrons_per_atom": 5.1, "centre_eV": -4.5, "lower_mark_eV": -7.5, "upper_mark_eV": -2.2}}, "shares_within_0.3_eV_of_the_valence_band_top_percent": {"Rh 4d": 64, "O 2p": 33, "the rest": 3}, "shares_within_0.3_eV_of_the_conduction_band_bottom_percent": {"Rh 4d": 63, "O 2p": 25, "B 2p": 2, "the rest": 11}, "shares_of_the_highest_filled_state_percent": {"Rh 4d": 60, "O 2p": 37, "the rest": 2}, "shares_of_the_lowest_empty_state_percent": {"Rh 4d": 62, "O 2p": 22, "B 2p": 2, "the rest": 14}}, "structure": {"cell": {"a": 9.201, "b": 12.188, "c": 3.093}, "sites": [["Mg", "2a", 0, 0, 0], ["Mg", "2d", 0, 0.5, 0.5], ["Mg", "4g", 0.0026, 0.2818, 0], ["Rh", "4h", 0.2437, 0.1114, 0.5], ["B", "4h", 0.229, 0.8595, 0.5], ["O", "4g", 0.1072, 0.1421, 0], ["O", "4g", 0.1137, 0.577, 0], ["O", "4h", 0.123, 0.358, 0.5], ["O", "4h", 0.1481, 0.9563, 0.5], ["O", "4h", 0.1498, 0.7625, 0.5]], "relaxed_in": "r²SCAN", "starting_structure": "a guess, made by putting other elements into another crystal's structure, and relaxing or resizing it with learned potentials"}, "ground_state": {"method": "r²SCAN", "program": "our DFT code", "energy_above_hull_meV_per_atom": 0, "magnetic_order": "none"}, "run_times": {"this_property": ["Our DFT code, r²SCAN single point with density of states (36 atoms, 72 k-points, 540-point k-mesh for the density of states): 53 s on 16 vCPUs (AMD EPYC)."]}}